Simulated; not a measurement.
{"material": "P4₂/mnm MgSb₂O₆(100) on P6₃/mmc BaAgSb(10-10)", "family": "junctions of semiconductors and insulators", "design": {"substrate": "BaAgSb", "film": "MgSb2O6", "fit": 1}, "method": "One abrupt interface between two stoichiometric slabs in vacuum, at 0 K, with the film strained to the substrate. Indices are on the axes of each space group's standard setting. Each crystal was relaxed beforehand in r²SCAN+rVV10 in VASP. The learned potential PET-MAD ranked its faces and endings, and with D3 chose the arrangement, and but for magnetic metals and some other magnets set the film's thinning and inner displacements and each slab's far face, which DFT holds as they are. r²SCAN+rVV10 in our DFT code (PAW, 480 eV, dipole correction) relaxed up to 6 Å on each side of the interface, and the same atoms of each slab alone, for up to three pairs of endings. The values are those of the pair with the highest work of separation less the cost of its two cuts, which is the potential's less what the bare slabs gain in DFT. Band edges are those of the unstrained bulk crystals in HSE06, plus any spin–orbit shift from r²SCAN in VASP, lined up by the atoms' potentials in each slab's middle, and followed to the interface along any field there.", "check_against_measurements": {"summary": "The valence offsets were compared with published measurements on 103 pairs, whatever face was measured, and the conduction offsets on 40, many of them derived from measured gaps. They were 0.91 and 0.93 eV off (root mean square). Half of the valence offsets were within 0.38 eV, but 19 missed by over 1 eV, and the worst by 3.9 eV. Sorted afterwards, those with a face that is said to be made neutral by a partly filled plane, or with a warning of a field, did no better than predicting no change, and those with a gap of over 6 eV were about 1.2 eV off. The work and the dipole are unchecked. About a fifth of the library was added after this comparison: most of its magnets, ordered alloys and semimetals, every crystal of over 24 atoms, and those with Pr, Nd or a noble gas.", "properties": {"valence offset": {"bar": "missed, with a mean error in a change of 0.92 eV, against a bar of 0.35 and 1.76 for predicting no change", "least_change_taken_as_resolved": "0.95 eV"}, "conduction offset": {"bar": "missed, with a mean error in a change of 0.70 eV, against a bar of 0.35 and 1.42 for predicting no change", "least_change_taken_as_resolved": "0.95 eV"}}}, "warnings": ["Nothing tests how far the two crystals would react in time, or whether this interface could be grown. Other faces, endings or oxygen contents can give very different values."], "caution": "Some of these results are doubtful; see the notes after them.", "substrate": {"formula": "BaAgSb", "space_group": "P6_3/mmc", "lattice_lengths_A": [4.844, 4.844, 9.208], "face": "(10-10)", "cells_in_the_ending": 1, "outer_planes_before_relaxing": "Ag, Sb at 1.4 Å, Ba₂ at 2.8 Å", "on_the_relaxed_bare_face": "each element's outermost atom lies at a depth of 0.0 Å for Ag, 1.0 Å for Sb and 2.5 Å for Ba", "hse06_gap_eV": 0.35, "r2scan_rvv10_gap_without_spin_orbit_coupling_eV": 0.26, "spin_orbit_coupling_included": true, "bare_ionisation_energy_eV": 3.44, "bare_electron_affinity_eV": 3.08}, "film": {"formula": "MgSb2O6", "space_group": "P4_2/mnm", "lattice_lengths_A": [4.65, 4.65, 9.254], "face": "(100)", "cells_in_the_ending": 1, "outer_planes_before_relaxing": "O₃, MgSb₂ at 0.9 Å, O₃ at 1.8 Å, O₃ at 2.3 Å", "on_the_relaxed_bare_face": "each element's outermost atom lies at a depth of 0.0 Å for O, 1.0 Å for Mg and 1.1 Å for Sb", "note": "The lattice lengths are the unstrained crystal's, and the bare levels the strained film's.", "hse06_gap_eV": 3.27, "r2scan_rvv10_gap_without_spin_orbit_coupling_eV": 2.16, "spin_orbit_coupling_included": true, "bare_ionisation_energy_eV": 9.68, "bare_electron_affinity_eV": 6.41}, "fit": "1 cell of MgSb₂O₆(100) on 1 of BaAgSb(10-10), with [010] along [1-210], in 44.6 Å² and 108 atoms; the film is strained by +4.2% and −0.5% in the plane and −2.2% along its normal", "values": {"valence_offset_eV": -3.23, "conduction_offset_eV": -0.31, "work_of_separation_J_per_m2": 1.42, "shortest_distance_across_A": 2.09, "interface_dipole_eV": 3.01, "alignment": "staggered (type II), with the lower conduction edge in MgSb₂O₆ and the higher valence edge in BaAgSb"}, "standard_errors": {"valence_offset_eV": 0.2, "conduction_offset_eV": 0.2, "interface_dipole_eV": 0.2}, "definitions": {"valence_offset_eV": "The film's valence edge less the substrate's.", "conduction_offset_eV": "The film's conduction edge less the substrate's.", "work_of_separation_J_per_m2": "The energy to part the interface into two relaxed slabs, with the film still strained.", "shortest_distance_across_A": "The shortest distance between an atom of the substrate and one of the film.", "interface_dipole_eV": "How far joining raises the film's levels against the substrate's, from where a common vacuum level puts them.", "standard_errors": "Rough allowances for tied endings, a field in a slab, charge in r²SCAN's bands or a semimetal's gap on the k-mesh. They aren't statistical, and leave out the method's own error."}, "search": ["the learned potential PET-MAD, with D3's dispersion, relaxed 32 placings, and has a work of separation of 1.35 J/m² for this one", "BaAgSb ends, before relaxing and in one cell of its face, in Ag, Sb at 1.4 Å, Ba₂ at 2.8 Å", "MgSb₂O₆ ends, before relaxing and in one cell of its face, in O₃, MgSb₂ at 0.9 Å, O₃ at 1.8 Å, O₃ at 2.3 Å"], "other_endings": [], "bonding": "shortest distance across 2.09 Å (O–Sb, the film's atom first); contacts within 1.17 times their covalent radii and 0.7 Å of both atoms' shortest: O–Sb 2.2 per nm² at 2.09 Å, O–Ag 2.2 per nm² at 2.37 Å, O–Ba 4.5 per nm² at 2.50–2.51 Å, Sb–Ag 2.2 per nm² at 2.73 Å", "structure": {"cell_A": [[4.844, 0.0, 0.0], [0.0, 9.208, 0.0], [0.0, 0.0, 57.6]], "symbols": "Ag Sb Ba Ba Ag Sb Ag Sb Ba Ba Ag Sb Ag Sb Ba Ba Ag Sb Ag Sb Ba Ba Ag Sb Ag Sb Ba Ba Ag Sb Ag Sb Ba Ba Sb Ag O O O Mg Sb Sb O O O O O O Mg Sb Sb O O O O O O Mg Sb Sb O O O O O O Mg Sb Sb O O O O O O Mg Sb Sb O O O O O O Mg Sb Sb O O O O O O Mg Sb Sb O O O O O O Mg Sb Sb O O O", "substrate_atoms": 36, "positions_from_the_learned_potential_A": [[2.42, 6.9, 6.86], [0.0, 6.9, 7.92], [2.43, 9.2, 9.41], [2.42, 4.61, 9.41], [0.0, 6.91, 10.73], [0.0, 2.3, 10.66], [2.43, 2.3, 12.15], [2.42, 6.91, 12.12], [0.0, 0.0, 13.53], [0.0, 4.6, 13.53], [2.42, 6.91, 14.93], [2.42, 2.3, 14.93], [0.0, 2.3, 16.33], [0.0, 6.91, 16.33], [2.42, 0.0, 17.72], [2.42, 4.6, 17.72], [4.84, 6.91, 19.12], [4.84, 2.3, 19.12], [2.42, 2.3, 20.52], [2.42, 6.91, 20.52], [0.0, 0.0, 21.92], [0.0, 4.6, 21.92], [2.42, 6.91, 23.32], [2.42, 2.3, 23.32], [0.0, 2.3, 24.72], [0.0, 6.91, 24.72], [2.42, 0.0, 26.11], [2.42, 4.6, 26.11], [4.83, 6.92, 27.49], [4.84, 2.26, 27.52], [2.42, 2.32, 29.02], [2.41, 6.86, 28.83], [4.83, 9.12, 30.39], [0.07, 4.61, 30.28], [2.37, 1.97, 31.82], [2.43, 6.87, 31.55], [2.5, 3.13, 50.74], [2.5, 6.43, 50.74], [2.71, 0.17, 50.62], [1.98, 4.78, 49.75], [2.02, 7.83, 49.61], [2.02, 1.73, 49.61], [0.94, 0.17, 48.85], [0.88, 6.38, 48.76], [0.88, 3.18, 48.76], [3.41, 1.72, 48.24], [3.41, 7.83, 48.23], [3.43, 4.78, 48.26], [4.38, 0.17, 47.31], [4.35, 3.24, 47.34], [4.34, 6.32, 47.34], [0.38, 4.78, 46.44], [0.45, 7.8, 46.41], [0.45, 1.76, 46.41], [2.86, 3.2, 46.0], [2.86, 6.36, 46.0], [2.81, 0.17, 45.96], [1.93, 4.78, 45.05], [1.93, 7.83, 45.05], [1.93, 1.72, 45.05], [1.05, 0.17, 44.15], [1.0, 6.36, 44.12], [1.0, 3.2, 44.12], [3.42, 1.75, 43.71], [3.42, 7.8, 43.71], [3.47, 4.78, 43.68], [4.35, 0.17, 42.78], [4.35, 3.23, 42.78], [4.35, 6.33, 42.78], [0.39, 4.78, 41.87], [0.44, 7.8, 41.84], [0.44, 1.75, 41.84], [2.86, 3.2, 41.44], [2.86, 6.36, 41.43], [2.81, 0.17, 41.41], [1.93, 4.78, 40.5], [1.93, 7.83, 40.5], [1.93, 1.72, 40.5], [1.05, 0.17, 39.6], [1.0, 6.36, 39.57], [1.0, 3.2, 39.57], [3.42, 1.75, 39.16], [3.42, 7.8, 39.16], [3.47, 4.78, 39.13], [4.35, 0.17, 38.23], [4.35, 3.23, 38.23], [4.35, 6.33, 38.23], [0.37, 4.78, 37.28], [0.41, 7.79, 37.25], [0.4, 1.75, 37.24], [2.84, 3.22, 36.89], [2.82, 6.33, 36.88], [2.77, 0.14, 36.93], [1.9, 4.78, 35.89], [1.93, 7.81, 35.94], [1.98, 1.7, 36.02], [1.16, 0.2, 35.02], [0.99, 6.41, 34.86], [1.11, 3.11, 34.91], [3.53, 1.68, 34.71], [3.46, 7.9, 34.68], [3.52, 4.76, 34.61], [4.5, 0.15, 33.81], [4.35, 3.23, 33.73], [4.22, 6.4, 33.52], [0.42, 4.67, 32.74], [0.42, 7.93, 32.56], [0.36, 1.78, 32.46]], "relaxed_positions_A": [[2.42, 6.9, 6.86], [0.0, 6.9, 7.92], [2.43, 9.2, 9.41], [2.42, 4.61, 9.41], [0.0, 6.91, 10.73], [0.0, 2.3, 10.66], [2.43, 2.3, 12.15], [2.42, 6.91, 12.12], [0.0, 0.0, 13.53], [0.0, 4.6, 13.53], [2.42, 6.91, 14.93], [2.42, 2.3, 14.93], [0.0, 2.3, 16.33], [0.0, 6.91, 16.33], [2.42, 0.0, 17.72], [2.42, 4.6, 17.72], [4.84, 6.91, 19.12], [4.84, 2.3, 19.12], [2.42, 2.3, 20.52], [2.42, 6.91, 20.52], [0.0, 0.0, 21.92], [0.0, 4.6, 21.92], [2.42, 6.91, 23.32], [2.42, 2.3, 23.32], [0.0, 2.3, 24.72], [0.0, 6.91, 24.72], [2.42, 0.0, 26.11], [2.42, 4.6, 26.11], [4.83, 6.91, 27.5], [4.81, 2.26, 27.52], [2.38, 2.34, 28.96], [2.4, 6.89, 28.89], [4.89, 9.1, 30.36], [-0.01, 4.6, 30.24], [2.47, 2.05, 31.74], [2.33, 6.84, 31.66], [2.55, 3.13, 50.7], [2.55, 6.43, 50.7], [2.77, 0.18, 50.58], [2.03, 4.79, 49.7], [2.08, 7.83, 49.57], [2.08, 1.73, 49.57], [1.0, 0.18, 48.81], [0.93, 6.39, 48.72], [0.93, 3.18, 48.72], [3.46, 1.73, 48.19], [3.46, 7.84, 48.19], [3.48, 4.78, 48.22], [4.44, 0.18, 47.27], [4.4, 3.24, 47.3], [4.4, 6.33, 47.3], [0.43, 4.79, 46.39], [0.51, 7.81, 46.37], [0.51, 1.76, 46.36], [2.91, 3.21, 45.96], [2.91, 6.36, 45.95], [2.86, 0.18, 45.92], [1.99, 4.78, 45.01], [1.99, 7.84, 45.01], [1.99, 1.73, 45.01], [1.11, 0.18, 44.1], [1.06, 6.36, 44.08], [1.06, 3.21, 44.08], [3.48, 1.76, 43.67], [3.48, 7.81, 43.67], [3.53, 4.78, 43.64], [4.41, 0.18, 42.73], [4.41, 3.24, 42.73], [4.41, 6.33, 42.73], [0.45, 4.78, 41.83], [0.5, 7.81, 41.8], [0.5, 1.76, 41.8], [2.92, 3.21, 41.39], [2.92, 6.36, 41.39], [2.87, 0.18, 41.36], [1.99, 4.78, 40.46], [1.99, 7.84, 40.46], [1.99, 1.73, 40.46], [1.11, 0.18, 39.56], [1.06, 6.36, 39.53], [1.06, 3.21, 39.53], [3.48, 1.76, 39.12], [3.48, 7.81, 39.12], [3.53, 4.78, 39.09], [4.41, 0.18, 38.18], [4.41, 3.24, 38.18], [4.41, 6.33, 38.19], [0.43, 4.78, 37.26], [0.48, 7.8, 37.22], [0.48, 1.77, 37.23], [2.9, 3.22, 36.88], [2.89, 6.35, 36.85], [2.82, 0.16, 36.9], [1.97, 4.79, 35.85], [1.98, 7.82, 35.9], [2.04, 1.71, 35.97], [1.19, 0.21, 35.01], [1.05, 6.41, 34.85], [1.15, 3.14, 34.9], [3.57, 1.7, 34.66], [3.48, 7.91, 34.63], [3.59, 4.73, 34.62], [4.55, 0.17, 33.78], [4.43, 3.24, 33.69], [4.3, 6.4, 33.5], [0.51, 4.68, 32.68], [0.43, 7.94, 32.55], [0.51, 1.82, 32.46]], "largest_force_eV_per_A": 0.065}, "notes_on_the_results": {"warnings": ["In r²SCAN's narrower gaps the two crystals' bands overlap, so charge that passes between them may make the offsets too small.", "The joined cell has rearranged, moving an atom of Ag in BaAgSb by 5.4 Å, and another search could end elsewhere.", "The crystals have begun to react or mix, and the values include that. These atoms have lost at least half of their shortest bonds to their own crystal, and are bonded to the other: 1 Sb of BaAgSb (from Ag to O) and 1 Ag of BaAgSb (from Sb to O)."]}, "run_times": ["structure search with the learned potential PET-MAD and D3 (108 atoms): 228 s on 16 vCPUs (Intel Xeon).", "r²SCAN+rVV10 potentials and edges of a bulk crystal in our DFT code, 2 runs (6 to 18 atoms): 6 to 7 s each on 16 vCPUs (AMD EPYC).", "HSE06 band edges of a bulk crystal in our DFT code, 2 runs (6 to 18 atoms): 8 to 11 s each on 16 vCPUs (AMD EPYC).", "r²SCAN+rVV10 relaxation of a slab in our DFT code, 3 runs (36 to 108 atoms): 47 to 357 s each on 16 vCPUs (AMD EPYC, Intel Xeon).", "r²SCAN+rVV10 single point of a slab in our DFT code, 3 runs (36 to 108 atoms): 24 to 170 s each on 16 vCPUs (AMD EPYC)."]}